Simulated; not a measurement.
{"formula": "FrSnSe3", "space_group": "P-1", "property": "Bader charges", "method": {"name": "r²SCAN+rVV10, with Bader's analysis of the density", "program": "our DFT code", "known_error": "In our tests on over 100 crystals, our DFT code's and VASP's mean charges of an element differed by 0.01 e in the median, and by about 0.3 e at most, in perchlorates, where our DFT code's match a calculation with all the electrons."}, "notes": ["Sites are numbered by element in the order of the structure's list, and are given only where an element's atoms differ by 0.05 e or more.", "A Bader charge is not an oxidation state: in a salt it's usually smaller, and in an alloy it also counts how the atoms share the space.", "Our own script averages the atoms' charges, and gives any maximum of the density on a bond between two like atoms of a non-metal or metalloid to those atoms.", "The values leave out spin–orbit coupling.", "The remaining notes are on the crystal's structure and ground state.", "Nearly all the compounds of Fr from which the hull is built are copies of like elements' compounds, so a missing competing phase is likelier than usual.", "The gap in r²SCAN+rVV10 is typically 20 to 30% too narrow, by our tests."], "structure": {"cell": {"a": 7.167, "b": 8.089, "c": 7.2, "alpha": 92.15, "beta": 109.47, "gamma": 115.9}, "sites": [["Fr", "2i", 0.229, 0.3745, 0.1818], ["Sn", "2i", 0.2235, 0.9274, 0.513], ["Se", "2i", 0.184, 0.6122, 0.619], ["Se", "2i", 0.2229, 0.2038, 0.697], ["Se", "2i", 0.3413, 0.9543, 0.2143]], "relaxed_in": "r²SCAN+rVV10", "starting_structure": "a guess, made by putting other elements into another crystal's structure, with its cell estimated from like compounds, by learned potentials and a fit to DFT's volumes"}, "values": {"mean_charges_e": {"Fr": 0.82, "Sn": 1.32, "Se": -0.71}, "charges_of_unlike_sites_e": {"Se1": -0.46, "Se2": -0.84, "Se3": -0.83}, "mean_basin_volumes_Å3": {"Fr": 43.6, "Sn": 19.1, "Se": 36.7}}, "ground_state": {"method": "r²SCAN+rVV10", "program": "our DFT code", "energy_above_hull_meV_per_atom": 0, "magnetic_order": "none"}, "run_times": {"this_property": ["Our DFT code, r²SCAN+rVV10 single point with Bader charges (10 atoms, 144 k-points): 35 s on 16 vCPUs (Intel Xeon)."]}}